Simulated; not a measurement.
{"material": "Fd-3m ZnGa₂O₄(100) on Fm-3m NdN(100)", "family": "junctions of semiconductors and insulators", "design": {"substrate": "NdN", "film": "ZnGa2O4", "fit": 1}, "method": "One abrupt interface between two stoichiometric slabs in vacuum, at 0 K, with the film strained to the substrate. Indices are on the axes of each space group's standard setting. Each crystal was relaxed beforehand in r²SCAN+rVV10 in VASP. The learned potential PET-MAD ranked its faces and endings, and with D3 chose the arrangement, and but for magnetic metals and some other magnets set the film's thinning and inner displacements and each slab's far face, which DFT holds as they are. r²SCAN+rVV10 in our DFT code (PAW, 480 eV, dipole correction) relaxed up to 6 Å on each side of the interface, and the same atoms of each slab alone, for up to three pairs of endings. The values are those of the pair with the highest work of separation less the cost of its two cuts, which is the potential's less what the bare slabs gain in DFT. A further search with PET-MAD and D3 then tried ZnGa₂O₄(100) ending in a chessboard of its tetrahedral cations, which needs a doubled cell. Its best pair of endings was relaxed in the same way, with its next if that was within 0.5 J/m², unless the potential put them over 1.5 J/m² behind the first search's best. They're ranked against single points of the first search's leading pair on that build, whose relaxed bare substrate they use where they share it. In that ranking the cuts' costs are from the bare slabs' DFT energies, with the potential's allowance for one face of a slab having relaxed more than the other. Any lead of under 0.4 J/m² then counts as a tie. Band edges are those of the unstrained bulk crystals in HSE06, plus any spin–orbit shift, lined up by the atoms' potentials in each slab's middle, and followed to the interface along any field there. The spin–orbit shifts of NdN are HSE06's own, on that build. They're how far the whole zone's edges move, against the mean potential, when the coupling is turned on. The spin–orbit shifts of ZnGa₂O₄ are from r²SCAN in VASP. For ZnGa₂O₄, VASP's first run ended with a residual of over 0.02 in its density, so the shifts are a second's, which left the kinetic energy's density unmixed.", "check_against_measurements": {"summary": "The valence offsets were compared with published measurements on 103 pairs, whatever face was measured, and the conduction offsets on 40, many of them derived from measured gaps. They were 0.91 and 0.93 eV off (root mean square). Half of the valence offsets were within 0.38 eV, but 19 missed by over 1 eV, and the worst by 3.9 eV. Sorted afterwards, those with a face that is said to be made neutral by a partly filled plane, or with a warning of a field, did no better than predicting no change, and those with a gap of over 6 eV were about 1.2 eV off. The work and the dipole are unchecked. About a fifth of the library was added after this comparison: most of its magnets, ordered alloys and semimetals, every crystal of over 24 atoms, and those with Pr, Nd or a noble gas.", "properties": {"valence offset": {"bar": "missed, with a mean error in a change of 0.92 eV, against a bar of 0.35 and 1.76 for predicting no change", "least_change_taken_as_resolved": "0.95 eV"}, "conduction offset": {"bar": "missed, with a mean error in a change of 0.70 eV, against a bar of 0.35 and 1.42 for predicting no change", "least_change_taken_as_resolved": "0.95 eV"}}}, "known_limit": "Our DFT code often warns that a k-mesh, which is shifted off Γ, lacks the crystal's symmetry. For 107 bulk crystals with that warning, the HSE06 gaps were within 0.1 eV of VASP's. Its effect on the slabs is untested.", "warnings": ["In real NdN, 4f levels can lie inside this gap, which may then be narrower, and neither code has them.", "Nothing tests how far the two crystals would react in time, or whether this interface could be grown. Other faces, endings or oxygen contents can give very different values."], "caution": "Some of these results are doubtful; see the notes after them.", "substrate": {"formula": "NdN", "space_group": "Fm-3m", "lattice_lengths_A": [5.144, 5.144, 5.144], "face": "(100)", "cells_in_the_ending": 1, "outer_planes_before_relaxing": "NdN, NdN at 2.6 Å", "on_the_relaxed_bare_face": "each element's outermost atom lies at a depth of 0.0 Å for Nd and 0.1 Å for N", "hse06_gap_eV": 0.53, "r2scan_rvv10_gap_without_spin_orbit_coupling_eV": 0.18, "spin_orbit_coupling_included": true, "bare_ionisation_energy_eV": 3.64, "bare_electron_affinity_eV": 3.11}, "film": {"formula": "ZnGa2O4", "space_group": "Fd-3m", "lattice_lengths_A": [8.322, 8.322, 8.322], "face": "(100)", "cells_in_the_ending": 2, "outer_planes_before_relaxing": "Zn, Ga₄O₈ at 1.0 Å, Zn₂ at 2.1 Å", "on_the_relaxed_bare_face": "each element's outermost atom lies at a depth of 0.0 Å for O, 0.1 Å for Zn and 0.6 Å for Ga", "note": "The lattice lengths are the unstrained crystal's, and the bare levels the strained film's.", "hse06_gap_eV": 4.41, "r2scan_rvv10_gap_without_spin_orbit_coupling_eV": 3.21, "spin_orbit_coupling_included": true, "bare_ionisation_energy_eV": 7.95, "bare_electron_affinity_eV": 3.54}, "fit": "2 cells of ZnGa₂O₄(100) on 5 of NdN(100), with [010] along [01-3], in 66.2 Å² and 216 atoms; the film is strained by −2.3% and −2.3% in the plane and +2.8% along its normal", "values": {"valence_offset_eV": -2.64, "conduction_offset_eV": 1.25, "work_of_separation_J_per_m2": 1.64, "shortest_distance_across_A": 1.91, "interface_dipole_eV": 1.68, "alignment": "straddling (type I), with the lower conduction edge in NdN and the higher valence edge in NdN"}, "standard_errors": {}, "definitions": {"valence_offset_eV": "The film's valence edge less the substrate's.", "conduction_offset_eV": "The film's conduction edge less the substrate's.", "work_of_separation_J_per_m2": "The energy to part the interface into two relaxed slabs, with the film still strained.", "shortest_distance_across_A": "The shortest distance between an atom of the substrate and one of the film.", "interface_dipole_eV": "How far joining raises the film's levels against the substrate's, from where a common vacuum level puts them."}, "search": ["the learned potential PET-MAD, with D3's dispersion, relaxed 30 placings of 2 pairs of endings in its first search and 32 more in its further one, and has a work of separation of 1.79 J/m² for the reported placing", "NdN ends, before relaxing and in one cell of its face, in NdN, NdN at 2.6 Å", "ZnGa₂O₄(100) is made neutral by a partly filled outer plane, and ends, before relaxing and in 2 cells of its face, in Zn, Ga₄O₈ at 1.0 Å, Zn₂ at 2.1 Å", "the potential has no spin, and was given La in place of Nd"], "other_endings": null, "bonding": "shortest distance across 1.91 Å (Zn–N, the film's atom first); contacts within 1.17 times their covalent radii and 0.7 Å of both atoms' shortest: Zn–N 1.5 per nm² at 1.91 Å, Ga–N 3.0 per nm² at 2.10–2.12 Å, O–Nd 9.1 per nm² at 2.43–3.08 Å, Ga–Nd 3.0 per nm² at 3.07–3.08 Å", "structure": {"cell_A": [[3.638, 7.275, 0.0], [-7.275, 3.638, 0.0], [0.0, 0.0, 56.0]], "symbols": "Nd N Nd N Nd N Nd N Nd N Nd N Nd N Nd N Nd N Nd N Nd N Nd N Nd N Nd N Nd N Nd N Nd N Nd N Nd N Nd N Nd N Nd N Nd N Nd N Nd N Nd N Nd N Nd N Nd N Nd N Nd N Nd N Nd N Nd N Nd N Nd N Nd N Nd N Nd N Nd N Nd N Nd N Nd N Nd N Nd N Zn O O O O Ga Ga Ga Ga O O O O Zn Zn O O O O Ga Ga Ga Ga O O O O Zn Zn O O O O Ga Ga Ga Ga O O O O Zn Zn O O O O Ga Ga Ga Ga O O O O Zn Zn O O O O Ga Ga Ga Ga O O O O Zn Zn O O O O Ga Ga Ga Ga O O O O Zn Zn O O O O Ga Ga Ga Ga O O O O Zn Zn O O O O Ga Ga Ga Ga O O O O Zn Zn O O O O Ga Ga Ga Ga O O O O Zn", "substrate_atoms": 90, "positions_from_the_learned_potential_A": [[-3.64, 3.64, 7.44], [-1.82, 5.45, 7.56], [-1.82, 5.46, 10.04], [-3.64, 3.64, 9.94], [-3.64, 3.64, 12.7], [-1.82, 5.46, 12.7], [-1.82, 5.46, 15.27], [-3.64, 3.64, 15.27], [-3.64, 3.64, 17.85], [-1.82, 5.46, 17.85], [-1.82, 5.46, 20.42], [-3.64, 3.64, 20.42], [-3.64, 3.64, 22.99], [-1.82, 5.46, 22.99], [-1.77, 5.41, 25.64], [-3.64, 3.61, 25.75], [-3.6, 3.7, 28.2], [-1.72, 5.27, 28.01], [-3.64, 7.28, 7.44], [-1.82, 9.09, 7.56], [-1.82, 9.09, 10.04], [-3.64, 7.28, 9.94], [-3.64, 7.28, 12.7], [-1.82, 9.09, 12.7], [-1.82, 9.09, 15.27], [-3.64, 7.28, 15.27], [-3.64, 7.28, 17.85], [-1.82, 9.09, 17.85], [-1.82, 9.09, 20.42], [-3.64, 7.28, 20.42], [-3.64, 7.28, 22.99], [-1.82, 9.09, 22.99], [-1.81, 9.09, 25.66], [-3.61, 7.29, 25.76], [-3.7, 7.24, 28.2], [-1.82, 9.09, 28.19], [-7.27, 3.64, 7.44], [-5.46, 5.45, 7.56], [-5.46, 5.46, 10.04], [-0.0, 0.0, 9.94], [0.0, 0.0, 12.7], [-5.46, 5.46, 12.7], [-5.46, 5.46, 15.27], [-7.28, 3.64, 15.27], [-7.28, 3.64, 17.85], [-5.46, 5.46, 17.85], [-5.46, 5.46, 20.42], [0.0, 0.0, 20.42], [-7.28, 3.64, 22.99], [-5.46, 5.46, 22.99], [-5.51, 5.5, 25.63], [3.61, 7.28, 25.67], [0.01, 0.1, 28.27], [-5.61, 5.63, 28.0], [0.0, 3.64, 7.44], [1.82, 5.45, 7.56], [1.82, 5.46, 10.04], [-0.0, 3.64, 9.94], [0.0, 3.64, 12.7], [1.82, 5.46, 12.7], [1.82, 5.46, 15.27], [0.0, 3.64, 15.27], [0.0, 3.64, 17.85], [1.82, 5.46, 17.85], [1.82, 5.46, 20.42], [0.0, 3.64, 20.42], [0.0, 3.64, 22.99], [1.82, 5.46, 22.99], [1.79, 5.44, 25.68], [-0.03, 3.62, 25.42], [0.07, 3.68, 28.92], [1.92, 5.5, 28.16], [0.0, 7.28, 7.44], [-1.82, 1.81, 7.56], [-1.82, 1.82, 10.04], [-0.0, 7.28, 9.94], [0.0, 7.28, 12.7], [-1.82, 1.82, 12.7], [-1.82, 1.82, 15.27], [0.0, 7.28, 15.27], [0.0, 7.28, 17.85], [-1.82, 1.82, 17.85], [-1.82, 1.82, 20.42], [0.0, 7.28, 20.42], [0.0, 7.28, 22.99], [-1.82, 1.82, 22.99], [-1.79, 1.84, 25.71], [0.03, 7.31, 25.69], [-0.01, 7.11, 28.32], [-1.95, 1.8, 28.5], [-0.8, 6.5, 48.56], [-3.21, 8.65, 48.2], [-3.81, 2.39, 48.2], [-1.44, 3.34, 48.2], [1.6, 4.35, 48.2], [-3.16, 4.13, 47.95], [-4.11, 6.99, 47.95], [2.5, 6.02, 47.95], [-2.09, 1.6, 47.95], [0.83, 7.05, 48.23], [-2.44, 5.96, 48.2], [-4.76, 5.18, 47.89], [-0.48, 0.55, 47.89], [-1.73, 9.27, 47.13], [0.12, 3.73, 47.13], [-3.93, 6.85, 45.98], [2.31, 6.16, 45.99], [-2.16, 1.38, 45.99], [-3.09, 4.35, 45.98], [-2.19, 6.04, 45.83], [-4.93, 5.13, 45.95], [-0.32, 0.6, 45.96], [0.58, 6.96, 45.82], [-5.83, 3.39, 45.79], [-1.22, 7.74, 45.86], [-0.39, 5.27, 45.86], [0.58, 2.34, 45.79], [-4.45, 8.32, 44.83], [-2.63, 2.86, 44.83], [0.44, 6.92, 43.88], [-0.25, 0.63, 43.92], [-5.0, 5.1, 43.91], [-2.05, 6.09, 43.88], [0.56, 2.41, 43.79], [-0.35, 5.12, 43.78], [-1.27, 7.88, 43.78], [-5.81, 3.32, 43.79], [-2.97, 8.81, 43.65], [1.36, 4.2, 43.65], [-1.16, 3.36, 43.65], [-4.1, 2.37, 43.65], [1.92, 7.41, 42.72], [-3.54, 5.59, 42.72], [-0.32, 5.04, 41.77], [-1.29, 7.97, 41.77], [-5.78, 3.22, 41.77], [0.52, 2.51, 41.77], [1.47, 4.23, 41.65], [-1.26, 3.32, 41.65], [-3.99, 2.41, 41.65], [-3.08, 8.78, 41.65], [-2.2, 1.6, 41.52], [2.41, 5.95, 41.52], [-4.02, 7.06, 41.52], [-3.05, 4.13, 41.52], [-0.81, 6.5, 40.58], [-6.26, 4.68, 40.58], [-3.18, 8.74, 39.63], [-3.89, 2.44, 39.63], [-1.36, 3.29, 39.63], [1.57, 4.26, 39.63], [-3.08, 4.23, 39.51], [-3.99, 6.96, 39.51], [2.38, 6.05, 39.51], [-2.17, 1.5, 39.51], [0.66, 6.99, 39.38], [-2.27, 6.01, 39.38], [-4.8, 5.17, 39.38], [-0.45, 0.56, 39.38], [-1.72, 9.23, 38.44], [0.1, 3.77, 38.44], [-3.96, 6.86, 37.49], [2.34, 6.15, 37.49], [-2.14, 1.4, 37.49], [-3.11, 4.33, 37.49], [-2.17, 6.05, 37.37], [-4.9, 5.14, 37.37], [-0.35, 0.59, 37.37], [0.56, 6.96, 37.37], [-5.84, 3.42, 37.24], [-1.23, 7.77, 37.24], [-0.39, 5.24, 37.24], [0.59, 2.31, 37.24], [-4.44, 8.32, 36.3], [-2.63, 2.87, 36.3], [0.45, 6.92, 35.34], [-0.25, 0.62, 35.34], [-5.01, 5.1, 35.36], [-2.06, 6.09, 35.36], [0.55, 2.41, 35.26], [-0.36, 5.13, 35.25], [-1.25, 7.87, 35.25], [-5.8, 3.32, 35.25], [-2.97, 8.82, 35.11], [1.35, 4.2, 35.11], [-1.15, 3.34, 35.08], [-4.09, 2.37, 35.09], [1.9, 7.47, 34.16], [-3.53, 5.57, 34.26], [-0.35, 5.03, 33.19], [-1.31, 7.98, 33.19], [-5.75, 3.21, 33.18], [0.55, 2.49, 33.19], [1.41, 4.25, 33.14], [-1.23, 3.25, 33.08], [-3.95, 2.37, 33.09], [-3.09, 8.82, 33.15], [-2.19, 1.6, 32.9], [2.37, 5.95, 32.98], [-4.05, 7.09, 33.12], [-3.02, 4.11, 33.07], [-0.77, 6.53, 32.0], [-6.28, 4.65, 31.96], [-3.28, 8.72, 31.09], [-3.81, 2.52, 30.98], [-1.36, 3.36, 31.02], [1.57, 4.23, 31.04], [-2.98, 4.38, 31.21], [-4.06, 6.87, 31.27], [2.25, 6.06, 31.03], [-2.08, 1.59, 30.55], [0.64, 7.06, 30.73], [-2.34, 6.14, 30.86], [-4.7, 5.13, 30.85], [-0.45, 0.47, 30.73], [-1.74, 9.17, 30.1]], "relaxed_positions_A": [[-3.64, 3.64, 7.44], [-1.82, 5.45, 7.56], [-1.82, 5.46, 10.04], [-3.64, 3.64, 9.94], [-3.64, 3.64, 12.7], [-1.82, 5.46, 12.7], [-1.82, 5.46, 15.27], [-3.64, 3.64, 15.27], [-3.64, 3.64, 17.85], [-1.82, 5.46, 17.85], [-1.82, 5.46, 20.42], [-3.64, 3.64, 20.42], [-3.64, 3.64, 22.99], [-1.82, 5.46, 22.99], [-1.75, 5.39, 25.54], [-3.62, 3.59, 25.64], [-3.59, 3.69, 28.02], [-1.77, 5.34, 27.89], [-3.64, 7.28, 7.44], [-1.82, 9.09, 7.56], [-1.82, 9.09, 10.04], [-3.64, 7.28, 9.94], [-3.64, 7.28, 12.7], [-1.82, 9.09, 12.7], [-1.82, 9.09, 15.27], [-3.64, 7.28, 15.27], [-3.64, 7.28, 17.85], [-1.82, 9.09, 17.85], [-1.82, 9.09, 20.42], [-3.64, 7.28, 20.42], [-3.64, 7.28, 22.99], [-1.82, 9.09, 22.99], [-1.81, 9.09, 25.55], [-3.65, 7.32, 25.65], [-3.67, 7.22, 28.02], [-1.81, 9.1, 27.99], [-7.27, 3.64, 7.44], [-5.46, 5.45, 7.56], [-5.46, 5.46, 10.04], [-0.0, 0.0, 9.94], [0.0, 0.0, 12.7], [-5.46, 5.46, 12.7], [-5.46, 5.46, 15.27], [-7.28, 3.64, 15.27], [-7.28, 3.64, 17.85], [-5.46, 5.46, 17.85], [-5.46, 5.46, 20.42], [0.0, 0.0, 20.42], [-7.28, 3.64, 22.99], [-5.46, 5.46, 22.99], [-5.52, 5.53, 25.55], [3.61, 7.3, 25.6], [0.06, 0.13, 28.09], [-5.55, 5.62, 27.88], [0.0, 3.64, 7.44], [1.82, 5.45, 7.56], [1.82, 5.46, 10.04], [-0.0, 3.64, 9.94], [0.0, 3.64, 12.7], [1.82, 5.46, 12.7], [1.82, 5.46, 15.27], [0.0, 3.64, 15.27], [0.0, 3.64, 17.85], [1.82, 5.46, 17.85], [1.82, 5.46, 20.42], [0.0, 3.64, 20.42], [0.0, 3.64, 22.99], [1.82, 5.46, 22.99], [1.8, 5.45, 25.6], [0.01, 3.65, 25.4], [0.03, 3.64, 28.72], [1.94, 5.53, 28.26], [0.0, 7.28, 7.44], [-1.82, 1.81, 7.56], [-1.82, 1.82, 10.04], [-0.0, 7.28, 9.94], [0.0, 7.28, 12.7], [-1.82, 1.82, 12.7], [-1.82, 1.82, 15.27], [0.0, 7.28, 15.27], [0.0, 7.28, 17.85], [-1.82, 1.82, 17.85], [-1.82, 1.82, 20.42], [0.0, 7.28, 20.42], [0.0, 7.28, 22.99], [-1.82, 1.82, 22.99], [-1.8, 1.83, 25.6], [0.04, 7.26, 25.6], [-0.06, 7.15, 28.1], [-1.93, 1.79, 28.25], [-0.88, 6.41, 48.27], [-3.29, 8.57, 47.92], [-3.89, 2.3, 47.92], [-1.52, 3.26, 47.92], [1.52, 4.27, 47.92], [-3.24, 4.05, 47.66], [-4.19, 6.9, 47.66], [2.42, 5.93, 47.67], [-2.16, 1.51, 47.67], [0.76, 6.96, 47.94], [-2.51, 5.87, 47.91], [-4.84, 5.1, 47.6], [-0.56, 0.46, 47.6], [-1.81, 9.19, 46.85], [0.04, 3.65, 46.85], [-4.0, 6.77, 45.7], [2.23, 6.07, 45.7], [-2.24, 1.29, 45.7], [-3.17, 4.27, 45.7], [-2.27, 5.95, 45.55], [-5.01, 5.04, 45.67], [-0.4, 0.52, 45.67], [0.5, 6.88, 45.54], [-5.91, 3.31, 45.5], [-1.3, 7.65, 45.57], [-0.47, 5.18, 45.57], [0.5, 2.25, 45.5], [-4.52, 8.24, 44.54], [-2.7, 2.78, 44.54], [0.36, 6.83, 43.59], [-0.33, 0.54, 43.63], [-5.08, 5.02, 43.63], [-2.13, 6.0, 43.6], [0.48, 2.32, 43.5], [-0.43, 5.04, 43.49], [-1.34, 7.79, 43.49], [-5.89, 3.24, 43.5], [-3.05, 8.72, 43.37], [1.28, 4.11, 43.36], [-1.23, 3.27, 43.37], [-4.17, 2.28, 43.36], [1.84, 7.33, 42.43], [-3.61, 5.51, 42.43], [-0.4, 4.95, 41.49], [-1.37, 7.88, 41.49], [-5.85, 3.13, 41.49], [0.45, 2.43, 41.49], [1.39, 4.14, 41.36], [-1.34, 3.23, 41.36], [-4.07, 2.33, 41.36], [-3.16, 8.69, 41.36], [-2.28, 1.52, 41.23], [2.33, 5.86, 41.23], [-4.1, 6.97, 41.23], [-3.12, 4.04, 41.23], [-0.88, 6.42, 40.29], [-6.34, 4.6, 40.29], [-3.26, 8.66, 39.35], [-3.97, 2.36, 39.35], [-1.44, 3.2, 39.35], [1.49, 4.18, 39.35], [-3.16, 4.14, 39.22], [-4.07, 6.87, 39.22], [2.3, 5.96, 39.22], [-2.25, 1.42, 39.22], [0.58, 6.91, 39.09], [-2.35, 5.93, 39.09], [-4.87, 5.09, 39.09], [-0.53, 0.47, 39.09], [-1.79, 9.15, 38.15], [0.03, 3.69, 38.15], [-4.03, 6.77, 37.21], [2.27, 6.06, 37.21], [-2.21, 1.32, 37.21], [-3.19, 4.24, 37.21], [-2.25, 5.96, 37.08], [-4.98, 5.05, 37.08], [-0.43, 0.51, 37.08], [0.48, 6.87, 37.08], [-5.92, 3.34, 36.96], [-1.3, 7.68, 36.96], [-0.46, 5.15, 36.96], [0.51, 2.22, 36.96], [-4.52, 8.24, 36.01], [-2.7, 2.78, 36.01], [0.38, 6.84, 35.06], [-0.33, 0.53, 35.06], [-5.09, 5.01, 35.09], [-2.13, 6.01, 35.09], [0.48, 2.32, 34.95], [-0.43, 5.05, 34.95], [-1.34, 7.79, 34.95], [-5.88, 3.23, 34.95], [-3.06, 8.74, 34.83], [1.27, 4.12, 34.83], [-1.22, 3.26, 34.83], [-4.17, 2.28, 34.83], [1.84, 7.33, 33.84], [-3.61, 5.5, 33.97], [-0.43, 4.95, 32.94], [-1.4, 7.9, 32.92], [-5.83, 3.12, 32.91], [0.48, 2.41, 32.94], [1.34, 4.2, 32.82], [-1.29, 3.16, 32.82], [-4.02, 2.27, 32.82], [-3.22, 8.75, 32.83], [-2.25, 1.51, 32.64], [2.29, 5.86, 32.64], [-4.14, 7.01, 32.86], [-3.08, 4.01, 32.84], [-0.82, 6.46, 31.73], [-6.39, 4.56, 31.7], [-3.38, 8.57, 30.77], [-3.85, 2.44, 30.75], [-1.4, 3.29, 30.76], [1.45, 4.06, 30.77], [-3.04, 4.28, 30.99], [-4.16, 6.73, 31.01], [2.13, 5.87, 30.35], [-2.1, 1.49, 30.32], [0.55, 7.0, 30.45], [-2.43, 6.03, 30.68], [-4.77, 4.99, 30.67], [-0.51, 0.37, 30.44], [-1.79, 9.12, 29.9]], "largest_force_eV_per_A": 0.058}, "notes_on_the_results": {"warnings": ["ZnGa₂O₄'s bare levels, and so the dipole, are those of its partly filled plane, and may be far from a real surface's. So may the line-up, where the crystals hardly bond.", "The 4f electrons of Nd are held in the core, as for a trivalent atom. The earlier build, which ran the first search's pairs and any first HSE06 run, had pslibrary's PAW files with an added f projector that was set by agreement with VASP.", "The comparison with measurements was made on an earlier build than this pair's runs, and wasn't repeated on theirs.", "The comparison with measurements had no search of the whole zone, and took every spin–orbit shift from r²SCAN, so it doesn't test how the edges of NdN are found here."], "why_null": "Values of other_endings that aren't known to be sound are left out."}, "run_times": ["structure search with the learned potential PET-MAD and D3 (216 atoms): 607 s on 16 vCPUs (AMD EPYC).", "r²SCAN+rVV10 potentials and edges of a bulk crystal in our DFT code, 2 runs (2 to 14 atoms): 4 to 6 s each on 16 vCPUs (AMD EPYC, Intel Xeon).", "HSE06 band edges of a bulk crystal in our DFT code (2 atoms): 11 s on 16 vCPUs (Intel Xeon).", "HSE06 band edges of a bulk crystal in our DFT code (14 atoms): 18 s on 16 vCPUs (Intel Xeon).", "r²SCAN+rVV10 relaxation of a slab in our DFT code, 5 runs (90 to 216 atoms): 70 to 2,408 s each on 16 vCPUs (AMD EPYC, Intel Xeon).", "r²SCAN+rVV10 single point of a slab in our DFT code, 2 runs (216 atoms): 385 to 771 s each on 60 vCPUs (Intel Xeon).", "r²SCAN+rVV10 single point of a slab in our DFT code, 3 runs (90 to 126 atoms): 100 to 207 s each on 16 vCPUs (AMD EPYC, Intel Xeon).", "structure search with the learned potential PET-MAD and D3 (216 atoms): 585 s on 16 vCPUs (Intel Xeon).", "r²SCAN+rVV10 single point of a slab in our DFT code, 2 runs (216 atoms): 759 to 2,432 s each on 32 vCPUs (Intel Xeon).", "r²SCAN+rVV10 single point of a slab in our DFT code, 3 runs (90 to 126 atoms): 86 to 351 s each on 16 vCPUs (AMD EPYC, Intel Xeon).", "potentials and band edges of a bulk crystal in our DFT code, in r²SCAN+rVV10, 2 runs (2 to 14 atoms): 4 to 8 s each on 16 vCPUs (Intel Xeon).", "r²SCAN+rVV10 relaxation of a slab in our DFT code (216 atoms): 593 s on 32 vCPUs (AMD EPYC).", "r²SCAN+rVV10 relaxation of a slab in our DFT code (126 atoms): 55 s on 16 vCPUs (AMD EPYC).", "energies of bare slabs, with their faces cut and relaxed, in the learned potential PET-MAD with D3 (126 atoms): 142 s on 4 vCPUs (AMD EPYC).", "HSE06 band edges of NdN, at listed points and over the zone, in our DFT code (2 atoms): 11 s on 16 vCPUs (AMD EPYC).", "HSE06 band edges of NdN over the zone, without and with spin–orbit coupling, each started from r²SCAN, in our DFT code (2 atoms): 56 s on 16 vCPUs (Intel Xeon).", "HSE06 band edges of ZnGa₂O₄, at listed points and over the zone, in our DFT code (14 atoms): 19 s on 16 vCPUs (AMD EPYC)."]}